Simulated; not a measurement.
{"material": "P-3m1 ZrTe₂(0001) on P6₃/mmc InSe(0001)", "family": "metals on semiconductors and insulators", "design": {"substrate": "InSe", "film": "ZrTe2", "fit": 1}, "method": "One abrupt interface between two stoichiometric slabs in vacuum, at 0 K, with the film strained to the substrate. Indices are on the axes of each space group's standard setting. Each crystal was relaxed beforehand in r²SCAN+rVV10 in VASP. The learned potential PET-MAD ranked its faces and endings, and with D3 chose the arrangement, and but for magnetic metals and some other magnets set the film's thinning and inner displacements and each slab's far face, which DFT holds as they are. r²SCAN+rVV10 in our DFT code (PAW, 480 eV, dipole correction) relaxed up to 6 Å on each side of the interface, and the same atoms of each slab alone, for up to three pairs of endings. The values are those of the pair with the highest work of separation less the cost of its two cuts, which is the potential's less what the bare slabs gain in DFT. Band edges are those of the unstrained bulk crystals in HSE06, plus any spin–orbit shift from r²SCAN in VASP, lined up by the atoms' potentials in each slab's middle, and followed to the interface along any field there.", "check_against_measurements": {"summary": "The barriers were compared with published measurements on 249 pairs, whatever face was measured and with a pair's two barriers related by its measured gap, and were 0.45 eV off for electrons and 0.53 for holes (root mean square), with the largest misses on wide gaps. Their differences between two substrates under one metal beat predicting none, though for electrons only narrowly without the gaps of over 5 eV, but those between two metals on one substrate didn't: they were 0.44 eV off against 0.38, though 70% of those measured at 0.2 eV or more had the right sign. The works were compared with those of 62 pairs, mostly from liquid drops on ceramics or glass and then raised by 28% (the median by which the solid metals' calculated surface energies exceed their liquids' measured surface tensions), and were 0.76 J/m² too high on average, most of all on nitrides, SiC and diamond, and their differences were worse than predicting none (1.04 against 0.54 J/m²). The dipole is unchecked. Where two metals' barriers were calculated to differ by 0.65 eV or more, the measured difference was typically a third of that, so a ranking of metals is the calculation's, and may not hold in real contacts. The 25 electron barriers that were calculated at 0.6 eV or less, with 1.5 eV or more for holes, were 0.5 eV too low on average. About a fifth of the library was added after this comparison: most of its magnets, ordered alloys and semimetals, every crystal of over 24 atoms, and those with Pr, Nd or a noble gas. Eleven electron barriers with those metals, seven of them Cr's, were then 0.77 eV off, or 0.43 without Cr on BN, which was 2.2 eV too low. Three more were stopped unfinished.", "properties": {"electron barrier": {"bar": "missed, with an error in a change of substrate of 0.63 eV, against a bar of 0.40 and 1.31 for predicting no change", "least_change_taken_as_resolved": "0.65 eV"}, "hole barrier": {"bar": "missed, with an error in a change of substrate of 0.80 eV, against a bar of 0.40 and 1.71 for predicting no change", "least_change_taken_as_resolved": "0.8 eV"}}, "failed": {"a barrier's change between two metals on one substrate": "an error of 0.44 eV, against a bar of 0.40 and 0.38 for predicting no change", "work of separation": "an error in a change of 1.04 J/m², against a bar of 0.45 and 0.54 for predicting no change"}}, "known_limit": "Against measurements of liquid metals on crystals with a gap, this method's works of separation did worse than predicting no change. They are those of ideal, clean faces, and can be many times the measured ones, above all on diamond, SiC and nitrides.", "warnings": ["Nothing tests how far the two crystals would react in time, or whether this interface could be grown. Other faces, endings or oxygen contents can give very different values."], "caution": "Some of these results are doubtful; see the notes after them.", "substrate": {"formula": "InSe", "space_group": "P6_3/mmc", "lattice_lengths_A": [4.026, 4.026, 16.911], "face": "(0001)", "cells_in_the_ending": 1, "outer_planes_before_relaxing": "Se, In at 1.3 Å", "on_the_relaxed_bare_face": "each element's outermost atom lies at a depth of 0.0 Å for Se and 1.3 Å for In", "hse06_gap_eV": 1.12, "r2scan_rvv10_gap_without_spin_orbit_coupling_eV": 0.81, "spin_orbit_coupling_included": true, "bare_ionisation_energy_eV": 5.69, "bare_electron_affinity_eV": 4.57}, "film": {"formula": "ZrTe2", "space_group": "P-3m1", "lattice_lengths_A": [3.989, 3.989, 6.779], "face": "(0001)", "cells_in_the_ending": 1, "outer_planes_before_relaxing": "Te, Zr at 1.8 Å", "on_the_relaxed_bare_face": "each element's outermost atom lies at a depth of 0.0 Å for Te and 1.7 Å for Zr", "note": "The lattice lengths are the unstrained crystal's, and the bare levels the strained film's.", "bare_work_function_eV": 5.04}, "fit": "1 cell of ZrTe₂(0001) on 1 of InSe(0001), with [2-1-10] along [11-20], in 14.0 Å² and 18 atoms; the film is strained by +0.9% and +0.9% in the plane and −1.1% along its normal", "values": {"electron_barrier_eV": 0.52, "hole_barrier_eV": 0.61, "work_of_separation_J_per_m2": 0.29, "shortest_distance_across_A": 3.85, "interface_dipole_eV": -0.05}, "standard_errors": {}, "definitions": {"electron_barrier_eV": "The substrate's conduction edge less the Fermi level.", "hole_barrier_eV": "The Fermi level less the substrate's valence edge.", "work_of_separation_J_per_m2": "The energy to part the interface into two relaxed slabs, with the film still strained.", "shortest_distance_across_A": "The shortest distance between an atom of the substrate and one of the film.", "interface_dipole_eV": "How far joining raises the film's levels against the substrate's, from where a common vacuum level puts them."}, "search": ["the learned potential PET-MAD, with D3's dispersion, relaxed 32 placings, and has a work of separation of 0.30 J/m² for this one", "InSe ends, before relaxing and in one cell of its face, in Se, In at 1.3 Å", "ZrTe₂ ends, before relaxing and in one cell of its face, in Te, Zr at 1.8 Å"], "other_endings": [], "bonding": "shortest distance across 3.85 Å (Te–Se, the film's atom first); contacts within 1.17 times their covalent radii and 0.7 Å of both atoms' shortest: none", "structure": {"cell_A": [[4.026, 0.0, 0.0], [-2.013, 3.486, 0.0], [0.0, 0.0, 50.4]], "symbols": "Se In In Se Se In In Se Se In In Se Te Zr Te Te Zr Te", "substrate_atoms": 12, "positions_from_the_learned_potential_A": [[0.01, 2.33, 7.42], [2.02, 1.17, 8.69], [2.01, 1.16, 11.49], [0.0, 2.32, 12.76], [2.01, 1.16, 15.89], [0.0, 2.32, 17.15], [0.0, 2.32, 19.95], [2.01, 1.16, 21.21], [0.0, 2.32, 24.34], [2.01, 1.16, 25.61], [2.01, 1.15, 28.4], [-0.01, 2.32, 29.67], [-0.0, 2.33, 42.98], [2.0, 1.16, 41.23], [4.02, 0.01, 39.48], [-0.01, 2.32, 36.23], [2.0, 1.16, 34.48], [2.0, 3.49, 32.74]], "relaxed_positions_A": [[0.01, 2.33, 7.42], [2.02, 1.17, 8.69], [2.01, 1.16, 11.49], [0.0, 2.32, 12.76], [2.01, 1.16, 15.89], [0.0, 2.32, 17.15], [0.0, 2.32, 19.95], [2.01, 1.16, 21.21], [0.0, 2.32, 24.34], [2.01, 1.16, 25.61], [2.01, 1.15, 28.4], [-0.01, 2.32, 29.67], [-0.0, 2.33, 42.98], [2.0, 1.16, 41.23], [4.02, 0.01, 39.48], [-0.01, 2.32, 36.23], [2.0, 1.16, 34.48], [2.0, 3.49, 32.74]], "largest_force_eV_per_A": 0.043}, "notes_on_the_results": {"warnings": ["ZrTe₂ has few states at its Fermi level, which its faces, strain or doping can therefore move, and it's calculated without spin–orbit coupling."]}, "run_times": ["structure search with the learned potential PET-MAD and D3 (18 atoms): 80 s on 16 vCPUs (AMD EPYC).", "r²SCAN+rVV10 potentials and edges of a bulk crystal in our DFT code (8 atoms): 8 s on 16 vCPUs (Intel Xeon).", "HSE06 band edges of a bulk crystal in our DFT code (8 atoms): 14 s on 16 vCPUs (Intel Xeon).", "r²SCAN+rVV10 relaxation of a slab in our DFT code, 3 runs (6 to 18 atoms): 14 to 30 s each on 16 vCPUs (AMD EPYC, Intel Xeon).", "r²SCAN+rVV10 single point of a slab in our DFT code, 3 runs (6 to 18 atoms): 12 to 246 s each on 16 vCPUs (AMD EPYC, Intel Xeon)."]}